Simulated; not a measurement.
{"formula": "Li3SrTcN3", "space_group": "R-3", "property": "band gap", "method": {"name": "HSE06, without phonons or spin–orbit coupling, but for the values that name the coupling", "program": "dft", "known_error": "In our tests on 150 semiconductors to which it gave 1 to 4 eV, HSE06 missed the measured gap by 0.3 eV on average, and was up to about 1 eV too narrow in ionic ones."}, "notes": ["HSE06's band edges were sought on its k-mesh, at points where the ground state's bands lie at or near their edges, and where its own levels pointed to a narrower gap. So a place that symmetry doesn't fix is usually taken from those bands, and is only rough.", "Coordinates of k are in the reciprocal axes of the conventional cell."], "values": {"band_gap_eV": 1.61, "gap_type": "indirect", "valence_top_at": "zone-boundary point k = (0, 0.5, 1)", "conduction_bottom_at": "near k = (0.39, 0.21, 0.36)", "least_direct_gap_eV": 1.67, "least_direct_gap_at": "near k = (0.36, 0.28, 0.37)", "band_gap_with_spin_orbit_eV": 1.61}, "structure": {"cell": {"a": 5.895, "c": 19.234}, "sites": [["Li", "18f", 0.0255, 0.3933, 0.3684], ["Sr", "6c", 0, 0, 0.1627], ["Tc", "6c", 0, 0, 0.4395], ["N", "18f", 0.0029, 0.3044, 0.5919]], "relaxed_in": "r²SCAN", "starting_structure": "a guess, made by putting other elements into another crystal's structure, and relaxing or resizing it with learned potentials"}, "ground_state": {"method": "r²SCAN", "program": "dft", "energy_above_hull_meV_per_atom": 0, "band_gap_eV": 1.06, "magnetic_order": "none"}, "notes_on_the_results": {"notes": ["Spin–orbit coupling doesn't change the gap in r²SCAN on this structure, and so is taken not to change HSE06's."]}, "run_times": {"this_property": ["HSE06 single point with band energies (16 atoms, 81 k-points, bands at 5 k-points): 20 s on 16 vCPUs (AMD EPYC).", "r²SCAN+SOC single point with band energies (16 atoms, 4×4×4 k-mesh, with a search for the band edges over many further k-points): 8 s on 16 vCPUs (AMD EPYC).", "Together these used 7.5 vCPU-minutes.", "Of these, the runs added for a study of the band edges with spin–orbit coupling (methods run: r²SCAN+SOC) used 2.1 vCPU-minutes.", "A calculation may also rest on runs that weren't added for it."]}}